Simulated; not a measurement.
{"series": "Adsorption of AlMe3 on hexagonal La₂O₃(0001)", "what_changes": "how the surface is ended", "about": "These values are gathered from the members' own records, and the series may have further members that aren't given here. A pair of members is compared in the methods that have both. The methods disagree on it if two put it in opposite orders, each by more than any stated margin, and it's otherwise too close to tell if one is within that margin. Signs are counted likewise. A percentage is null where the mean size is within the margin. Agreement between methods doesn't show that they're right.", "quantities": [{"quantity": "adsorption energy, in eV", "methods_and_checks": ["Plane-wave PAW DFT, with one adsorbate in a periodic slab's cell. A learned potential proposed the poses, r²SCAN+rVV10 relaxed the best, and the other functionals took its lowest structure, which they relaxed again on metals and left as it was elsewhere, so another form may be lower in them. Each value is for the lowest structure found in which the adsorbate stays whole, counted from the clean slab and the free adsorbate, and is negative for binding. A member that reacted in every start, or in effect in its lowest structure, is missing. Reactions weren't searched for and no barrier was calculated, so a member with no remark on a lower product may be only metastable too. Members can also differ in their cell, as each one's coverage shows, and unlike surfaces in their slab's thickness and in how fully they're ended."], "members": [{"member": "bare hexagonal La₂O₃(0001)", "note": "0.8 per nm²; Al bonded to the surface's O at 1.81 Å; counted from the monomer, though its vapour can be largely dimers; its class is unchecked against measurements", "r²SCAN+rVV10": -2.55, "rev-vdW-DF2": -2.15, "RPBE-D3": -1.95, "HSE06-D3": -2.81, "ωB97M-V": -2.56}, {"member": "fluorinated hexagonal La₂O₃(0001), with 15.0 F per nm²", "note": "0.8 per nm²; C bonded to the surface's La at 2.88 Å; counted from a metastable form of the clean slab; counted from the monomer, though its vapour can be largely dimers; its class is unchecked against measurements", "r²SCAN+rVV10": -1.46, "rev-vdW-DF2": -1.14, "RPBE-D3": -0.99, "HSE06-D3": -1.51, "ωB97M-V": -1.43}, {"member": "hydroxylated hexagonal La₂O₃(0001), with 10.0 OH per nm²", "note": "0.8 per nm²; Al bonded to the surface's O at 1.80 Å, with 3 La–O bonds of the slab opened; counted from a metastable form of the clean slab; counted from the monomer, though its vapour can be largely dimers; its class is unchecked against measurements", "r²SCAN+rVV10": -2.33, "rev-vdW-DF2": -1.9, "RPBE-D3": -1.8, "HSE06-D3": -2.41, "ωB97M-V": -2.38}], "agreement": {"margin": 0.05, "all methods": {"on_each_member's_sign": {"agree": 3, "disagree": 0}, "on_each_pair's_order": {"agree": 3, "disagree": 0}}, "rev-vdW-DF2 against r²SCAN+rVV10": {"on_each_member's_sign": {"agree": 3, "disagree": 0}, "on_each_pair's_order": {"agree": 3, "disagree": 0}, "mean_difference": 0.383, "mean_absolute_difference_as_percent_of_the_mean_size": 18.1, "mean_absolute_difference_in_changes_between_members_as_percent_of_their_mean_size": 10.1}, "RPBE-D3 against r²SCAN+rVV10": {"on_each_member's_sign": {"agree": 3, "disagree": 0}, "on_each_pair's_order": {"agree": 3, "disagree": 0}, "mean_difference": 0.533, "mean_absolute_difference_as_percent_of_the_mean_size": 25.2, "mean_absolute_difference_in_changes_between_members_as_percent_of_their_mean_size": 11.9}, "HSE06-D3 against r²SCAN+rVV10": {"on_each_member's_sign": {"agree": 3, "disagree": 0}, "on_each_pair's_order": {"agree": 3, "disagree": 0}, "mean_difference": -0.13, "mean_absolute_difference_as_percent_of_the_mean_size": 6.2, "mean_absolute_difference_in_changes_between_members_as_percent_of_their_mean_size": 19.3}, "ωB97M-V against r²SCAN+rVV10": {"on_each_member's_sign": {"agree": 3, "disagree": 0}, "on_each_pair's_order": {"agree": 3, "disagree": 0}, "mean_difference": -0.01, "mean_absolute_difference_as_percent_of_the_mean_size": 1.4, "mean_absolute_difference_in_changes_between_members_as_percent_of_their_mean_size": 7.3}}}]}